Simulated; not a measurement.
{"formula": "Fr2RbZnF6", "space_group": "Fm-3m", "property": "magnetic ground state among collinear orders", "method": {"name": "r²SCAN", "program": "dft", "known_error": "On oxides and halides that come out as metals without a U in our tests, it told rightly whether a magnet has a net moment or is an antiferromagnet in 25 of 44, and gave moments to 32 of 38 that have no magnetic order."}, "notes": ["The moments are spins alone, and a site's is that within a sphere whose radius is about 0.4 of its atom's shortest bond.", "The values with spin–orbit coupling rest on a further run, with no atom moved and the spins started along c. All the others leave it out.", "Nearly all the compounds of Fr from which the hull is built are copies of like elements' compounds, so a missing competing phase is likelier than usual.", "Without a U, r²SCAN can turn an insulating oxide or halide with moments into a metal.", "r²SCAN can give a metal moments that are too large, or that the real one lacks, and can choose the wrong order."], "caution": "Some of these results are doubtful; see the notes after them.", "structure": {"cell": {"a": 9.256}, "sites": [["Fr", "8c", 0.25, 0.25, 0.25], ["Rb", "4a", 0, 0, 0], ["Zn", "4b", 0.5, 0.5, 0.5], ["F", "24e", 0.2894, 0, 0]], "relaxed_in": "r²SCAN", "starting_structure": "a guess, made by putting other elements into another crystal's structure, with its cell estimated from like compounds, by learned potentials and a fit to DFT's volumes"}, "values": {"magnetic_order": "ferromagnetic", "kind_of_order_is_decided_in_this_method": false, "net_moment_μB_per_formula_unit": 1.0, "magnetisation_T": 0.059, "site_moments_μB": {"Zn": 0.27, "F": 0.12}, "spin_polarisation_at_fermi_level_percent": -100, "whole_band_gap_of_the_insulating_spin_eV": 6.76, "with_spin_orbit": {"sizes_of_spin_moments_μB": {"Zn": 0.27}, "net_spin_moment_μB_per_formula_unit": 1.0}, "without_it_on_the_same_k_points": {"sizes_of_spin_moments_μB": {"Zn": 0.27}, "net_spin_moment_μB_per_formula_unit": 1.0}, "list_of_orders": [{"order": "parallel spins", "energy_meV_per_magnetic_atom": 0}, {"order": "spins opposed in 2/3 of the Zn–Zn pairs at 6.55 Å", "energy_meV_per_magnetic_atom": 0.5}, {"order": "spins opposed in 1/4 of the Zn–Zn pairs at 6.55 Å", "energy_meV_per_magnetic_atom": 12.2}, {"order": "spins opposed in half of the Zn–Zn pairs at 6.55 Å", "energy_meV_per_magnetic_atom": 41}]}, "ground_state": {"method": "r²SCAN", "program": "dft", "energy_above_hull_meV_per_atom": 0}, "notes_on_the_results": {"notes": ["By their coarse meshes of k-points, the list's energies can be several meV off.", "The polarisation is averaged over about 0.1 eV, and is negative since it favours the minority spin.", "The magnetic order is undecided, since the lowest states are too close to rank with confidence. One of them has opposed spins and no net moment, and the values are for another.", "This is the lowest state found from nine collinear starts. The list's distances and energies, per Zn, are from rougher runs with fewer k-points, on the structure relaxed from parallel spins. With the full k-points, and relaxed only where that promised a gain, the best other state lies 0.2 meV per Zn higher. The list leaves out the state without moments, which lies at +147.", "The Zn ions lie on a symmetry axis and, by a rough count from the net moment, may have their d level partly filled. Uniform strains that split it led to no clearly lower state, but no run started from a Jahn–Teller distortion that alternates from ion to ion. So r²SCAN could have missed a gap that needs such a distortion, or an order of the orbitals or charges.", "It is a half-metal, with its gap in the majority spin."]}}